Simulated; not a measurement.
{"material": "amorphous Sb₂₀Ge₁₇Te₅₄.₈S₈.₂", "family": "chalcogenide glasses", "design": {"Ge": 17, "As": 0, "Sb": 20, "Si": 0, "Ga": 0, "chalcogens": {"Te": 87, "S": 13}}, "nominal_atomic_percent": {"Sb": 20, "Ge": 17, "Te": 54.81, "S": 8.19}, "method": "One small cell of this glass, which a learned potential quenched from the melt. r²SCAN-D3 in the DFT code relaxed the atoms without spin, in a cell whose volume the potential had set, and HSE06 was run on the result. A gap lies between a cell's highest filled and lowest empty levels at Γ. The gap without tail states leaves about four orbitals per hundred atoms out of each band. The formation energy is from the elements' crystals, with no correction. The quench is many orders of magnitude faster than any real melt's, and the glass has no hydrogen or pores, so a deposited film may be denser or lighter. This composition may crystallise or unmix when it is really melted. In tests r²SCAN-D3 lowered the potential's resting cells by 20 to 75 meV/atom, so the potential's structures are approximate.", "check_against_measurements": "None of these values has been checked against measurements.", "atoms_in_the_cell": {"Ge": 13, "S": 6, "Sb": 16, "Te": 43}, "shows_crystalline_order": false, "formation_energy_ev_per_atom": -0.022, "r2scan_gap_ev": 0.562, "r2scan_gap_without_tail_states_ev": 0.942, "hse06_gap_ev": 0.842, "hse06_gap_without_tail_states_ev": 1.237, "relaxation": {"converged": true, "steps": 21, "energy_change_ev": -2.376, "largest_force_left_ev_per_angstrom": 0.044}, "structure_from_the_learned_potential": {"cubic_cell_side_angstrom": 13.749, "positions_angstrom": {"Ge": [[10.346, 2.35, 5.978], [10.069, 12.508, 6.364], [11.178, 11.055, 12.699], [9.71, 9.034, 7.58], [11.872, 9.924, 8.624], [4.562, 4.371, 11.469], [3.7, 1.193, 5.924], [13.523, 5.191, 12.618], [3.212, 5.351, 13.353], [12.474, 1.158, 12.825], [2.059, 2.29, 11.822], [6.14, 4.629, 1.507], [0.342, 9.023, 1.793]], "S": [[3.923, 2.385, 10.55], [13.576, 11.006, 2.774], [13.472, 5.846, 7.033], [8.435, 8.507, 9.358], [1.371, 6.663, 13.202], [8.578, 4.658, 9.216]], "Sb": [[6.839, 2.048, 8.25], [7.709, 6.103, 11.024], [1.897, 6.973, 7.375], [4.963, 10.64, 0.559], [10.236, 3.967, 13.529], [8.069, 10.842, 10.305], [4.694, 13.046, 10.969], [7.962, 13.173, 0.315], [1.518, 12.362, 1.633], [7.598, 5.894, 7.235], [11.736, 4.181, 9.35], [3.095, 10.954, 6.627], [4.481, 4.548, 4.33], [0.2, 3.857, 5.63], [2.748, 8.252, 3.126], [7.278, 0.526, 4.081]], "Te": [[7.331, 0.283, 10.962], [12.988, 3.274, 0.724], [11.157, 6.272, 12.136], [8.567, 5.541, 2.357], [11.492, 4.146, 4.235], [8.042, 8.249, 2.434], [2.331, 10.385, 13.262], [3.468, 3.638, 6.882], [8.104, 1.902, 1.74], [3.716, 11.287, 3.185], [7.506, 3.469, 5.661], [2.747, 2.941, 0.56], [5.371, 13.491, 7.318], [10.545, 9.388, 2.801], [1.894, 5.447, 3.338], [5.099, 6.243, 9.797], [1.173, 8.999, 5.479], [6.876, 3.759, 12.645], [10.598, 2.208, 11.19], [0.789, 0.049, 11.645], [0.61, 8.644, 9.418], [5.339, 10.24, 10.985], [8.224, 10.712, 6.175], [4.503, 1.355, 3.431], [4.94, 6.974, 0.75], [10.513, 0.244, 4.275], [12.327, 7.291, 2.777], [12.635, 2.044, 7.612], [11.307, 11.991, 10.242], [5.273, 7.377, 5.155], [7.574, 11.723, 2.765], [1.865, 11.111, 9.201], [4.938, 8.917, 7.514], [4.861, 13.466, 0.086], [9.321, 0.588, 8.161], [13.065, 9.263, 12.976], [1.363, 13.727, 5.801], [12.417, 11.402, 6.535], [0.657, 1.097, 3.39], [11.247, 13.111, 0.617], [10.019, 6.855, 6.204], [0.76, 4.185, 10.376], [8.78, 9.972, 12.903]]}}, "structure_relaxed_by_dft": {"cubic_cell_side_angstrom": 13.749, "positions_angstrom": {"Ge": [[10.276, 2.518, 5.89], [9.89, 12.535, 6.29], [11.197, 11.073, 12.597], [9.73, 9.052, 7.666], [12.072, 9.67, 8.514], [4.686, 4.584, 11.487], [3.499, 1.005, 6.267], [13.576, 5.148, 12.384], [3.306, 5.213, 13.449], [12.743, 1.023, 12.276], [2.191, 2.639, 11.827], [6.188, 4.764, 1.621], [0.069, 8.757, 1.879]], "S": [[4.082, 2.673, 10.438], [13.581, 10.881, 2.738], [13.323, 6.177, 6.613], [8.395, 8.557, 9.444], [1.411, 6.438, 13.31], [8.501, 4.781, 9.479]], "Sb": [[6.913, 1.992, 8.309], [7.866, 6.36, 11.279], [2.031, 6.862, 7.154], [4.975, 10.48, 0.17], [10.612, 3.436, 13.707], [8.156, 11.016, 10.259], [4.814, 13.352, 10.929], [7.743, 13.349, 0.42], [1.623, 12.056, 1.595], [7.419, 5.906, 7.508], [12.101, 5.139, 8.489], [3.124, 10.758, 6.465], [4.074, 4.156, 4.225], [0.084, 3.56, 5.211], [2.753, 8.029, 2.987], [7.241, 0.576, 4.233]], "Te": [[7.453, 0.46, 11.121], [13.499, 2.987, 0.244], [11.217, 6.127, 12.958], [8.495, 5.861, 2.495], [11.481, 3.787, 3.671], [7.765, 8.539, 2.757], [2.229, 10.284, 13.187], [3.19, 3.559, 6.897], [7.821, 2.114, 1.955], [3.841, 10.971, 3.064], [7.248, 3.564, 5.87], [3.469, 2.759, 0.645], [5.379, 13.448, 7.553], [10.25, 9.913, 2.758], [1.7, 5.211, 3.129], [5.24, 6.802, 10.273], [1.136, 8.976, 5.458], [6.934, 3.978, 12.78], [10.818, 2.314, 11.072], [1.193, 0.283, 11.101], [1.576, 7.978, 9.704], [5.326, 10.483, 10.782], [8.05, 10.707, 6.424], [4.112, 1.033, 3.719], [4.818, 7.099, 0.723], [10.357, 0.331, 4.251], [11.813, 7.664, 3.196], [12.541, 2.466, 7.617], [11.432, 11.801, 10.082], [5.149, 7.128, 4.708], [7.443, 11.839, 2.868], [1.959, 10.708, 9.112], [4.866, 8.494, 7.096], [4.855, 13.38, 0.152], [9.381, 0.552, 8.184], [12.892, 9.192, 13.035], [1.241, 13.439, 6.572], [12.215, 11.389, 6.512], [0.31, 0.783, 4.212], [11.69, 13.205, 0.362], [9.802, 6.758, 6.3], [0.769, 4.577, 10.003], [8.694, 10.313, 13.02]]}}, "run_times": ["a learned potential's quench at 0.5 K/ps in LAMMPS, 4 melts to a run, 4 runs (399 to 401 atoms): 6,545 to 6,829 s each on 4 vCPUs (AMD EPYC).", "a learned potential's quench of 6 small cells in LAMMPS (81 atoms): 226 s on 4 vCPUs (AMD EPYC).", "r²SCAN-D3 relaxation, 6 runs (78 to 82 atoms): 182 to 348 s each on 16 vCPUs (AMD EPYC, Intel Xeon).", "r²SCAN-D3 single point, 6 runs (78 to 82 atoms): 12 to 17 s each on 16 vCPUs (AMD EPYC, Intel Xeon).", "HSE06 single point, 6 runs (78 to 82 atoms): 29 to 53 s each on 16 vCPUs (AMD EPYC)."]}